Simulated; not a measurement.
{"property": "nucleation of a metal on a surface: a small cluster, flat against heaped", "metal": "Mg", "atoms": 4, "substrate": "Mo(110)", "series": ["Mg clusters on Mo(110), by the number of atoms", "Clusters of 4 atoms on Mo(110), by the metal", "Clusters of 4 Mg atoms, by the substrate"], "slab": "The slab was cut from the bulk crystal, and its lowest 48 atoms are held. Its cell has 96 atoms.", "method": "Plane-wave PAW DFT, with a dipole correction, a 3×3 k-mesh and 0.15 eV of Gaussian smearing, from which the energies are extrapolated to none. r²SCAN+rVV10 (cutoff 450 eV) chose the structures. RPBE (420 eV) and PBEsol (420 eV) relaxed those again wherever they give a value, with no wider search. Each of these has its own lattice constant. In the DFT code each final energy had a search for lower electronic states with collinear spins, which doesn't try every magnetic order. There is no spin–orbit, zero-point or thermal term, and no vibrations were calculated. The free atom is in each method's lowest state, which needn't be the real atom's.", "search": "The learned potentials PET-MAD-S v1.6.0 and PET-OMat-S v1.0.0 (with D3) relaxed 200 random, grown and altered starts, and any that split or came within 4.3 Å of its periodic image was dropped. r²SCAN+rVV10 at 450 eV on a 2×2 k-mesh shifted off Γ began to relax 14 of their low structures, and went on with 7, of which 3 had the full settings. A potential also chose some of the relaxations' steps, but every structure here ends on DFT's own forces (at most 0.06 eV/Å, or 0.08 in the other relaxed methods).", "definitions": "A cluster is heaped if an atom sits on top of others, or stands over 1.2 Å above one and clearly further from the slab, so an upright one counts. Any other is called flat, and can be tilted, puckered or even three-dimensional. Either may be a saddle. One under which a bond of the slab has parted counts apart, as reacted. Reactions, alloying and defects weren't searched for. But for their difference, the energies are of the lower of flat and heaped, and a positive binding is a gain.", "known_errors": "This method missed our own marks against measurements. In r²SCAN+rVV10, dimers' binding on metals had a median error of 47% (0.09 eV; always guessing the measured median gives 34%), too strong in 6 of 14, with the right sign in 10 of 11 changes over 0.1 eV. Lone atoms' binding, nearly all on metals, had a median error of 26% (0.53 eV; always guessing the measured median gives 15%), too strong in 21 of 26, with the right sign in 48 of 62 changes over 0.1 eV. Whether the flat cluster of six is the lower gave the observed wetting in 50 of 59 pairs, and wrongly said 'wets' in 9 and 'does not wet' in 0, while guessing that metals alone are wetted gets 50. No nitride, silica or passivated face was among these. A search of twice the effort from another seed, on 25 random pairs of this sort, ended over 0.1 eV lower for 8 of 129 structures and as much higher for 1 (by at most 1.2 eV, or 11% of that one's binding against free atoms). It found 6 forms that the first hadn't, and missed 3. With a denser mesh (and a metal one layer thicker) or a wider sheet, the binding per atom of 12 clusters of four against free atoms moved by at most 0.09 eV (2%). Heaped less flat moved by at most 0.11 eV (10% of its mean size), but for one case whose new search missed the lowest heap, by 2.0 eV.", "doubts": ["Some of these results are doubtful; see the notes after them."], "energies_eV": {"heaped less flat, for the whole cluster (positive if flat is lower)": {"r²SCAN+rVV10": 1.61, "RPBE": 1.24, "PBEsol": 1.53}, "binding per atom, against lone adatoms": {"r²SCAN+rVV10": 0.09, "RPBE": 0.09, "PBEsol": 0.09}, "binding of the last atom, against a lone adatom": {"r²SCAN+rVV10": 0.13, "RPBE": 0.14, "PBEsol": 0.13}, "energy per atom over the bulk metal": {"r²SCAN+rVV10": -0.59, "RPBE": -0.45, "PBEsol": -0.58}, "binding per atom, against free atoms": {"r²SCAN+rVV10": 2.4, "RPBE": 1.79, "PBEsol": 2.3}, "binding against two clusters, of 2 and 2 atoms": {"r²SCAN+rVV10": 0.2, "RPBE": 0.19, "PBEsol": 0.17}}, "agreement_on_the_sign": {"heaped less flat, for the whole cluster (positive if flat is lower)": "all 3 methods agree", "binding per atom, against lone adatoms": "all 3 methods agree"}, "structures_in_r²SCAN+rVV10": {"surface_cell_ang": [[10.89, -7.7], [7.26, 10.27]], "flat": {"shape": "planar", "raised_atoms": 0, "distances_between_neighbours_ang": [3.11, 3.11, 3.13, 3.27, 3.27], "each_atom's_nearest_in_the_slab_ang": ["Mo 2.75, Mo 2.81, Mo 3.12", "Mo 2.80, Mo 2.82, Mo 3.03", "Mo 2.80, Mo 2.82, Mo 3.03", "Mo 2.75, Mo 2.81, Mo 3.12"], "heights_over_the_clean_slab's_highest_atom_but_H_ang": [2.28, 2.33, 2.33, 2.28], "largest_move_of_a_slab_atom_but_H_ang": 0.08, "bader_charge_e": 4.32, "atoms'_Hirshfeld_moments_muB": [0.0, 0.0, 0.0, 0.0], "moment_of_the_cell_muB": 0.0, "work_function_eV": 3.86, "binding_within_the_cluster_lifted_off_and_frozen_eV": 0.88, "binding_of_that_frozen_cluster_to_the_slab_eV": 8.73, "distance_to_its_periodic_image_ang": 8.0, "atoms_from_its_middle_ang": ["Mg -0.46 -2.74 -0.02", "Mg 1.56 -0.17 0.02", "Mg -1.56 0.17 0.02", "Mg 0.46 2.74 -0.02"], "nearest_slab_atoms_ang": ["Mo -1.38 -3.91 -2.34", "Mo 1.38 3.90 -2.34", "Mo 0.43 -1.31 -2.27", "Mo -0.43 1.31 -2.27", "Mo -2.29 -1.33 -2.25", "Mo 2.30 1.33 -2.25", "Mo 3.19 -1.28 -2.28", "Mo -3.19 1.28 -2.28", "Mo -1.37 3.87 -2.28", "Mo 1.37 -3.87 -2.28"]}, "heaped": {"shape": "three-dimensional", "raised_atoms": 1, "distances_between_neighbours_ang": [3.06, 3.1, 3.1, 3.19, 3.19, 3.37], "each_atom's_nearest_in_the_slab_ang": ["Mo 2.79, Mo 2.83, Mo 3.17, Mo 3.18", "Mo 2.79, Mo 2.83, Mo 3.17, Mo 3.18", "Mo 2.85, Mo 2.85, Mo 2.92", "Mo 4.81"], "heights_over_the_clean_slab's_highest_atom_but_H_ang": [2.31, 2.31, 2.35, 4.77], "largest_move_of_a_slab_atom_but_H_ang": 0.07, "bader_charge_e": 2.93, "atoms'_Hirshfeld_moments_muB": [0.0, 0.0, 0.0, 0.0], "moment_of_the_cell_muB": 0.0, "work_function_eV": 3.79, "binding_within_the_cluster_lifted_off_and_frozen_eV": 1.68, "binding_of_that_frozen_cluster_to_the_slab_eV": 6.31, "distance_to_its_periodic_image_ang": 9.2, "atoms_from_its_middle_ang": ["Mg -1.70 -0.86 -0.63", "Mg 0.25 1.89 -0.63", "Mg 1.49 -1.05 -0.59", "Mg -0.04 0.03 1.84"], "nearest_slab_atoms_ang": ["Mo 1.11 3.12 -2.97", "Mo -2.57 -2.09 -2.97", "Mo -0.71 0.50 -2.90", "Mo 2.02 0.55 -2.89", "Mo 0.16 -2.09 -2.89", "Mo 2.93 -2.07 -2.92", "Mo -1.62 3.08 -2.90", "Mo -3.44 0.50 -2.90"]}}, "lone_adatom": {"binding_against_the_free_atom_eV": {"r²SCAN+rVV10": 2.31, "RPBE": 1.69, "PBEsol": 2.21}, "in_r²SCAN+rVV10": {"each_atom's_nearest_in_the_slab_ang": ["Mo 2.78, Mo 2.78, Mo 3.12, Mo 3.14"], "heights_over_the_clean_slab's_highest_atom_but_H_ang": [2.25], "largest_move_of_a_slab_atom_but_H_ang": 0.04, "bader_charge_e": 1.08, "atoms'_Hirshfeld_moments_muB": [0.0], "moment_of_the_cell_muB": 0.0, "work_function_eV": 4.32}}, "free_atom's_unpaired_electrons": {"r²SCAN+rVV10": 0.0, "RPBE": 0.0, "PBEsol": 0.0}, "bulk_metal_cohesive_energy_eV": {"r²SCAN+rVV10": 1.82, "RPBE": 1.33, "PBEsol": 1.72}, "clean_slab_in_r²SCAN+rVV10": {"work_function_eV": 4.75}, "other_runs": "Those of the lone adatom, the clean slab and the other references are in this pair's record of two atoms, and each smaller cluster's in its own.", "notes_on_the_results": {"doubts": ["With 4 Mg a learned potential gave a lower structure that came too near its periodic image, such as an endless chain, so a larger cell may hold a lower and longer shape."]}, "run_times": ["search for a cluster's structures on the learned potential PET-MAD-S v1.6.0 (100 atoms): 301 s on 8 vCPUs (AMD EPYC).", "search for a cluster's structures on the learned potential PET-OMat-S v1.0.0 (100 atoms): 387 s on 8 vCPUs (AMD EPYC).", "r²SCAN+rVV10 points of a first look at a cluster (first steps chosen on PET-MAD-S v1.6.0, corrected to them), in the DFT code, 6 runs (100 atoms): 19 to 37 s each on one H100.", "r²SCAN+rVV10 points of a first look at a cluster (first steps chosen on PET-OMat-S v1.0.0, corrected to them), in the DFT code, 8 runs (100 atoms): 18 to 26 s each on one H100.", "r²SCAN+rVV10 points that relax a cluster (first steps chosen on PET-MAD-S v1.6.0, corrected to them), in the DFT code, 2 runs (100 atoms): 16 to 17 s each on one H100.", "r²SCAN+rVV10 points that relax a cluster (first steps chosen on PET-OMat-S v1.0.0, corrected to them), in the DFT code, 2 runs (100 atoms): 43 to 51 s each on one H100.", "r²SCAN+rVV10 points that relax a cluster, with the search for lower states (first steps chosen on PET-OMat-S v1.0.0, corrected to them), in the DFT code, 2 runs (100 atoms): 53 to 59 s each on one H100.", "r²SCAN+rVV10 points that relax a cluster, with the search for lower states (first steps chosen on PET-MAD-S v1.6.0, corrected to them), in the DFT code (100 atoms): 65 s on one H100.", "RPBE points that relax a cluster, with the search for lower states (first steps chosen on PET-OMat-S v1.0.0, corrected to them), in the DFT code (100 atoms): 30 s on one H100.", "PBEsol points that relax a cluster, with the search for lower states (first steps chosen on PET-OMat-S v1.0.0, corrected to them), in the DFT code (100 atoms): 30 s on one H100.", "r²SCAN+rVV10 single points of a cluster lifted off its slab, with the search for lower states, in the DFT code, 2 runs (4 atoms): 10 s each on one H100.", "RPBE points that relax a cluster, with the search for lower states (first steps chosen on PET-MAD-S v1.6.0, corrected to them), in the DFT code (100 atoms): 33 s on one H100.", "PBEsol points that relax a cluster, with the search for lower states (first steps chosen on PET-MAD-S v1.6.0, corrected to them), in the DFT code (100 atoms): 32 s on one H100."]}